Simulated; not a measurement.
{"property": "segregation of a dopant, solute or vacancy to a planar fault", "host": "Rh", "host_structure": "fcc", "fault": "intrinsic stacking fault on (1 1 1)", "guest": "interstitial H", "series": ["Interstitials at the intrinsic stacking fault on (1 1 1) in fcc Rh"], "definition": "A segregation energy is that of the cell with the guest at a site, less that with it at the reference, 11.0 Å from the fault's middle. A negative one means that the fault binds the guest.", "method": "r²SCAN, with plane waves and PAW, in a fixed periodic cell of 132 sites, in which the faults lie 24 Å apart and the guest 9.3 Å from its images. The learned potential PET-MAD, which knows no charge, relaxed 12 starts, in the empty spheres near the fault and far from it. r²SCAN relaxed every atom from 6 starts, among them the potential's lowest forms, keeping each start's symmetry. The plane waves faded out smoothly about a cutoff of 510 eV, with Gaussian smearing of 0.2 eV, and energies are taken to zero width. It was relaxed on 4×4×1 k-points, and its energy is on 7×7×2. The DFT code's search for lower electronic states ran on each final structure, on the coarser mesh, and included magnetic ones. PBEsol and RPBE repeated the main sites as single points on r²SCAN's structures, at 480 and 480 eV. The structures were scaled by 0.995 for PBEsol and 1.014 for RPBE, which brings the pure host to that functional's own volume. There is no spin–orbit coupling, and no vibration or temperature. Neighbours are listed out to 3.28 Å, or to 1.22 times the nearest one's distance if that is more.", "known_errors": "These segregation energies haven't been checked against measurements. Wider or longer cells, or denser k-meshes, moved the energies of ten substitutional solutes in nonmagnetic elemental metals by 0.005 eV (5%) on average, and at most by 0.02. Larger cells weren't tried in compounds. A search with three times the starts and no symmetry changed one of 13 cases drawn at random, none of them an interstitial, by over 0.01 eV. That was Ni in TiN, by 0.06, which can leave its site in several directions. A metal's expansion is an estimate, corrected by the finer mesh's stress and a guessed stiffness, and can differ by 0.05 Å from its relaxed structure's.", "segregation_energy_on_the_lowest_site_found_in_the_fault's_own_layers_eV": {"r2SCAN": 0.002, "PBEsol": 0.03, "RPBE": 0.02}, "agreement": "A method is within 0.01 of zero, so the sign is unsure. They span 0.028, or 162% of their mean size.", "sites": [{"height_ang": 0.0, "segregation_energy_eV": {"r2SCAN": 0.002, "PBEsol": 0.03, "RPBE": 0.02}, "r2SCAN": {"neighbours_ang": "6 Rh at 1.945", "bader_charge_e": -0.13, "segregation_on_the_coarser_mesh_eV": 0.012}}, {"height_ang": 2.2, "segregation_energy_eV": {"r2SCAN": 0.02}, "r2SCAN": {"neighbours_ang": "6 Rh at 1.939", "bader_charge_e": -0.11, "segregation_on_the_coarser_mesh_eV": 0.02}}, {"height_ang": 2.73, "segregation_energy_eV": {"r2SCAN": 0.257}, "r2SCAN": {"neighbours_ang": "1 Rh at 1.734, 3 Rh at 1.747, 6 Rh at 3.148, 3 Rh at 3.158, 3 Rh at 3.178", "bader_charge_e": -0.18, "segregation_on_the_coarser_mesh_eV": 0.252}}, {"height_ang": 4.4, "segregation_energy_eV": {"r2SCAN": 0.018}, "r2SCAN": {"neighbours_ang": "3 Rh at 1.934, 3 Rh at 1.944", "bader_charge_e": -0.1, "segregation_on_the_coarser_mesh_eV": 0.006}}, {"height_ang": -10.97, "role": "the reference", "stands_at_eV": 0.0, "r2SCAN": {"neighbours_ang": "6 Rh at 1.939", "bader_charge_e": -0.1}}, {"height_ang": -11.52, "segregation_energy_eV": {"r2SCAN": 0.239}, "r2SCAN": {"neighbours_ang": "4 Rh at 1.742, 9 Rh at 3.158, 3 Rh at 3.167", "bader_charge_e": -0.18, "segregation_on_the_coarser_mesh_eV": 0.24}}], "relaxation_volume_at_the_reference_from_the_cell's_pressure_r2SCAN_ang3": 2.5, "clean_fault_r2SCAN": {"energy_mJ_per_m2": 248, "expansion_along_the_normal_ang": 0.0, "volume_for_each_site_ang3": 13.73}, "perfect_crystal_r2SCAN": {"space_group": "Fm-3m (225)", "unstrained_cell_to_which_the_indices_refer": {"a_ang": 3.801, "b_ang": 3.801, "c_ang": 3.801, "alpha": 90.0, "beta": 90.0, "gamma": 90.0}, "bulk_modulus_at_fixed_shape_and_sites_GPa": 281}, "structures_r2SCAN": {"about": "The atoms are those nearest the guest, in Å from it, with z along the fault's normal.", "cell_ang": [[8.063, -4.655, 0.0], [0.0, 9.311, 0.0], [0.0, 0.0, 24.144]], "at_a_height_of_0.0_ang": ["H 0.000 0.000 0.000", "Rh 0.000 -1.583 -1.131", "Rh 1.371 -0.791 1.131", "Rh 1.371 0.791 -1.131", "Rh -1.371 -0.791 1.131", "Rh -1.371 0.791 -1.131", "Rh 0.000 1.583 1.131", "Rh 2.697 1.557 1.110", "Rh 2.697 -1.557 -1.110", "Rh 0.000 -3.115 1.110", "Rh 0.000 3.115 -1.110", "Rh -2.697 1.557 1.110", "Rh -2.697 -1.557 -1.110", "Rh 1.346 -0.777 -3.306", "Rh 0.000 -1.554 3.306", "Rh 1.346 0.777 3.306", "Rh -1.346 -0.777 -3.306", "Rh 0.000 1.554 -3.306", "Rh -1.346 0.777 3.306", "Rh -2.688 3.106 -1.108", "Rh -1.346 3.881 1.108", "Rh 1.346 -3.881 -1.108", "Rh 2.688 -3.106 1.108", "Rh 2.691 1.554 -3.306", "Rh 2.691 -1.554 3.306", "Rh 0.000 -3.107 -3.306", "Rh 0.000 3.107 3.306", "Rh -2.691 1.554 -3.306", "Rh -2.691 -1.554 3.306"], "at_the_reference": ["H 0.000 0.000 0.000", "Rh -1.371 -0.791 -1.121", "Rh 1.370 0.791 1.120", "Rh 0.000 1.583 -1.121", "Rh 1.371 -0.791 -1.121", "Rh 0.000 -1.582 1.120", "Rh -1.370 0.791 1.120", "Rh 2.698 1.558 -1.104", "Rh -2.698 -1.558 1.103", "Rh 0.000 -3.116 -1.104", "Rh 2.698 -1.558 1.103", "Rh -2.698 1.558 -1.104", "Rh 0.000 3.115 1.103", "Rh 0.000 0.000 3.309", "Rh 0.000 0.000 -3.309", "Rh -1.347 3.881 -1.099", "Rh 1.347 -3.881 1.097", "Rh 2.687 -3.107 -1.099", "Rh -2.687 3.107 1.097", "Rh 1.343 2.330 3.297", "Rh 2.689 -0.002 3.297", "Rh -1.346 -2.328 3.297", "Rh 1.346 -2.328 3.297", "Rh -2.689 -0.002 3.297", "Rh -1.343 2.330 3.297", "Rh 1.346 2.328 -3.298", "Rh 2.689 0.002 -3.298", "Rh -1.343 -2.330 -3.298", "Rh 1.343 -2.330 -3.298", "Rh -2.689 0.002 -3.298"]}, "run_times": ["r²SCAN relaxation of the perfect crystal, in the DFT code (1 atoms): 13 s on 8 vCPUs (AMD EPYC).", "r²SCAN relaxation of a fault, with single points of it and of the perfect crystal, in the DFT code (11 atoms): 267 s on 16 vCPUs (AMD EPYC).", "a search of a guest's sites and forms on the learned potential PET-MAD (132 atoms): 41 s on 16 vCPUs (AMD EPYC).", "r²SCAN runs of the wide cell without a guest, in the DFT code, 2 runs (132 atoms): 109 to 260 s each on 16 vCPUs (AMD EPYC).", "r²SCAN relaxation and single point of a guest at one site, in the DFT code, 6 runs (133 atoms): 1,495 to 3,060 s each on 16 vCPUs (AMD EPYC).", "PBEsol search for the perfect crystal's volume, in the DFT code (1 atoms): 7 s on 8 vCPUs (AMD EPYC).", "PBEsol single points on r²SCAN's structures, in the DFT code, 2 runs (133 atoms): 519 to 1,243 s each on 16 vCPUs (AMD EPYC).", "RPBE search for the perfect crystal's volume, in the DFT code (1 atoms): 8 s on 8 vCPUs (AMD EPYC).", "RPBE single points on r²SCAN's structures, in the DFT code, 2 runs (133 atoms): 551 to 1,120 s each on 16 vCPUs (AMD EPYC)."]}